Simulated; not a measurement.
{"material": "Fd-3m LuIr₂(100) on P4/nmm WO₃(001)", "family": "metals on semiconductors and insulators", "design": {"substrate": "WO3", "film": "LuIr2", "fit": 1}, "method": "One abrupt interface between two stoichiometric slabs in vacuum, at 0 K, with the film strained to the substrate. Indices are on the axes of each space group's standard setting. Each crystal was relaxed beforehand in r²SCAN+rVV10 in VASP. The learned potential PET-MAD ranked its faces and endings, and with D3 chose the arrangement, and but for magnetic metals and some other magnets set the film's thinning and inner displacements and each slab's far face, which DFT holds as they are. r²SCAN+rVV10 in our DFT code (PAW, 480 eV, dipole correction) relaxed up to 6 Å on each side of the interface, and the same atoms of each slab alone, for up to three pairs of endings. The values are those of the pair with the highest work of separation less the cost of its two cuts, which is the potential's less what the bare slabs gain in DFT. Band edges are those of the unstrained bulk crystals in HSE06, plus any spin–orbit shift from r²SCAN in VASP, lined up by the atoms' potentials in each slab's middle, and followed to the interface along any field there.", "check_against_measurements": {"summary": "The barriers were compared with published measurements on 249 pairs, whatever face was measured and with a pair's two barriers related by its measured gap, and were 0.45 eV off for electrons and 0.53 for holes (root mean square), with the largest misses on wide gaps. Their differences between two substrates under one metal beat predicting none, though for electrons only narrowly without the gaps of over 5 eV, but those between two metals on one substrate didn't: they were 0.44 eV off against 0.38, though 70% of those measured at 0.2 eV or more had the right sign. The works were compared with those of 62 pairs, mostly from liquid drops on ceramics or glass and then raised by 28% (the median by which the solid metals' calculated surface energies exceed their liquids' measured surface tensions), and were 0.76 J/m² too high on average, most of all on nitrides, SiC and diamond, and their differences were worse than predicting none (1.04 against 0.54 J/m²). The dipole is unchecked. Where two metals' barriers were calculated to differ by 0.65 eV or more, the measured difference was typically a third of that, so a ranking of metals is the calculation's, and may not hold in real contacts. The 25 electron barriers that were calculated at 0.6 eV or less, with 1.5 eV or more for holes, were 0.5 eV too low on average. About a fifth of the library was added after this comparison: most of its magnets, ordered alloys and semimetals, every crystal of over 24 atoms, and those with Pr, Nd or a noble gas. Eleven electron barriers with those metals, seven of them Cr's, were then 0.77 eV off, or 0.43 without Cr on BN, which was 2.2 eV too low. Three more were stopped unfinished.", "properties": {"electron barrier": {"bar": "missed, with an error in a change of substrate of 0.63 eV, against a bar of 0.40 and 1.31 for predicting no change", "least_change_taken_as_resolved": "0.65 eV"}, "hole barrier": {"bar": "missed, with an error in a change of substrate of 0.80 eV, against a bar of 0.40 and 1.71 for predicting no change", "least_change_taken_as_resolved": "0.8 eV"}}, "failed": {"a barrier's change between two metals on one substrate": "an error of 0.44 eV, against a bar of 0.40 and 0.38 for predicting no change", "work of separation": "an error in a change of 1.04 J/m², against a bar of 0.45 and 0.54 for predicting no change"}}, "known_limit": "Against measurements of liquid metals on crystals with a gap, this method's works of separation did worse than predicting no change. They are those of ideal, clean faces, and can be many times the measured ones, above all on diamond, SiC and nitrides. Where our DFT code holds a lanthanide's 4f shell in the core, it uses pslibrary's PAW files with an added f projector. That projector was set by agreement with VASP, so a repeat in VASP isn't wholly independent.", "warnings": ["The 4f electrons of Lu are held in the core, as for a trivalent atom, by pslibrary's PAW files with an added f projector that was set by agreement with VASP.", "Nothing tests how far the two crystals would react in time, or whether this interface could be grown. Other faces, endings or oxygen contents can give very different values."], "caution": "Some of these results are doubtful; see the notes after them.", "substrate": {"formula": "WO3", "space_group": "P4/nmm", "lattice_lengths_A": [5.302, 5.302, 3.92], "face": "(001)", "cells_in_the_ending": 1, "outer_planes_before_relaxing": "O, WO₄ at 2.0 Å, W at 2.3 Å (the cut goes through a plane of O₂, and leaves it partly filled, with O)", "on_the_relaxed_bare_face": "each element's outermost atom lies at a depth of 0.0 Å for O and 1.7 Å for W", "hse06_gap_eV": 1.66, "r2scan_rvv10_gap_without_spin_orbit_coupling_eV": 0.94, "spin_orbit_coupling_included": true, "bare_ionisation_energy_eV": 8.55, "bare_electron_affinity_eV": 6.88}, "film": {"formula": "LuIr2", "space_group": "Fd-3m", "lattice_lengths_A": [7.431, 7.431, 7.431], "face": "(100)", "cells_in_the_ending": 1, "outer_planes_before_relaxing": "Lu, Ir₂ at 0.9 Å, Lu at 1.9 Å, Ir₂ at 2.8 Å", "on_the_relaxed_bare_face": "each element's outermost atom lies at a depth of 0.0 Å for Lu and 0.8 Å for Ir", "note": "The lattice lengths are the unstrained crystal's, and the bare levels the strained film's.", "bare_work_function_eV": 3.5}, "fit": "1 cell of LuIr₂(100) on 1 of WO₃(001), with [01-1] along [100], in 28.1 Å² and 69 atoms; the film is strained by +0.9% and +0.9% in the plane and −0.9% along its normal", "values": {"electron_barrier_eV": -0.78, "hole_barrier_eV": 2.45, "work_of_separation_J_per_m2": 2.94, "shortest_distance_across_A": 2.1, "interface_dipole_eV": -2.6}, "standard_errors": {"electron_barrier_eV": 0.78, "hole_barrier_eV": 0.78, "interface_dipole_eV": 0.78}, "definitions": {"electron_barrier_eV": "The substrate's conduction edge less the Fermi level.", "hole_barrier_eV": "The Fermi level less the substrate's valence edge.", "work_of_separation_J_per_m2": "The energy to part the interface into two relaxed slabs, with the film still strained.", "shortest_distance_across_A": "The shortest distance between an atom of the substrate and one of the film.", "interface_dipole_eV": "How far joining raises the film's levels against the substrate's, from where a common vacuum level puts them.", "standard_errors": "Rough allowances for tied endings, a field in a slab, charge in r²SCAN's bands or a semimetal's gap on the k-mesh. They aren't statistical, and leave out the method's own error."}, "search": ["the learned potential PET-MAD, with D3's dispersion, relaxed 30 placings of 3 pairs of endings, and has a work of separation of 2.81 J/m² for this one", "WO₃ ends, before relaxing and in one cell of its face, in O, WO₄ at 2.0 Å, W at 2.3 Å (the cut goes through a plane of O₂, and leaves it partly filled, with O)", "LuIr₂ ends, before relaxing and in one cell of its face, in Lu, Ir₂ at 0.9 Å, Lu at 1.9 Å, Ir₂ at 2.8 Å"], "other_endings": ["in the same DFT with LuIr₂ ending in Ir, Lu at 0.9 Å, Ir₂ at 1.9 Å, Lu at 2.8 Å (the cut goes through a plane of Ir₂, and leaves it partly filled, with Ir), which ranks 1.19 J/m² behind: electron barrier −0.82 eV, hole barrier 2.49 eV, dipole −2.01 eV and work of separation 1.95 J/m², with a bare work function of 4.05 eV for LuIr₂ and Ir–O nearest across (its joined cell's furthest atom, of O, moved 0.41 Å; less sure, for charge in r²SCAN's own bands and a negative barrier)", "in the same DFT with LuIr₂ ending in Ir₂, Lu at 0.9 Å, Ir₂ at 1.9 Å, Lu at 2.8 Å, which ranks 1.51 J/m² behind: electron barrier −0.76 eV, hole barrier 2.43 eV, dipole −1.27 eV and work of separation 1.42 J/m², with a bare work function of 4.85 eV for LuIr₂ and Lu–O nearest across (its joined cell's furthest atom, of Lu, moved 0.25 Å; less sure, for charge in r²SCAN's own bands and a negative barrier)"], "bonding": "shortest distance across 2.10 Å (Lu–O, the film's atom first); contacts within 1.17 times their covalent radii and 0.7 Å of both atoms' shortest: Lu–O 17.8 per nm² at 2.10–2.47 Å, Ir–W 3.6 per nm² at 3.04 Å", "structure": {"cell_A": [[5.302, 0.0, 0.0], [0.0, 5.302, 0.0], [0.0, 0.0, 50.4]], "symbols": "O W O O O O W O O W O O O O W O O W O O O O W O O W O O O O W O O W O O O O W O O W O O O O W O Ir Ir Lu Ir Ir Lu Ir Ir Lu Ir Ir Lu Ir Ir Lu Ir Ir Lu Ir Ir Lu", "substrate_atoms": 48, "positions_from_the_learned_potential_A": [[5.3, 2.65, 7.47], [0.01, 2.65, 9.15], [3.95, 1.3, 9.43], [1.35, 1.3, 9.42], [1.35, 4.01, 9.41], [3.94, 4.0, 9.42], [2.66, 0.0, 9.84], [5.3, 2.66, 11.47], [2.65, 5.3, 11.56], [0.0, 2.65, 13.23], [3.98, 1.33, 13.48], [1.33, 1.33, 13.48], [1.33, 3.98, 13.48], [3.98, 3.98, 13.48], [2.65, 0.0, 13.74], [0.0, 2.65, 15.39], [2.65, 0.0, 15.49], [0.0, 2.65, 17.15], [3.98, 1.33, 17.4], [1.33, 1.33, 17.4], [1.33, 3.98, 17.4], [3.98, 3.98, 17.4], [2.65, 0.0, 17.66], [0.0, 2.65, 19.32], [2.65, 0.0, 19.41], [0.0, 2.65, 21.07], [3.98, 1.33, 21.32], [1.33, 1.33, 21.32], [1.33, 3.98, 21.32], [3.98, 3.98, 21.32], [2.65, 0.0, 21.58], [0.0, 2.65, 23.24], [2.65, 0.0, 23.33], [0.0, 2.65, 24.99], [3.98, 1.33, 25.25], [1.33, 1.33, 25.25], [1.33, 3.98, 25.25], [3.98, 3.98, 25.25], [2.65, 0.01, 25.32], [5.29, 2.53, 27.29], [2.69, 0.06, 27.25], [0.03, 2.63, 29.01], [4.3, 0.99, 29.4], [1.52, 1.48, 29.35], [1.07, 4.21, 29.2], [3.77, 3.71, 29.16], [2.74, 5.25, 29.08], [2.56, 5.16, 31.06], [4.29, 0.09, 42.93], [1.83, 0.09, 42.92], [3.07, 2.75, 42.27], [0.41, 1.43, 41.23], [0.41, 4.05, 41.25], [3.06, 0.1, 40.38], [1.76, 2.75, 39.45], [4.37, 2.75, 39.44], [0.41, 0.09, 38.51], [3.06, 4.07, 37.58], [3.06, 1.42, 37.59], [0.41, 2.75, 36.67], [4.42, 0.11, 35.78], [1.73, 0.1, 35.75], [3.1, 2.74, 34.89], [0.39, 1.39, 33.84], [0.38, 4.06, 33.87], [3.05, 0.1, 33.09], [2.03, 2.73, 32.32], [4.52, 2.74, 32.02], [0.42, 0.13, 31.01]], "relaxed_positions_A": [[5.3, 2.65, 7.47], [0.01, 2.65, 9.15], [3.95, 1.3, 9.43], [1.35, 1.3, 9.42], [1.35, 4.01, 9.41], [3.94, 4.0, 9.42], [2.66, 0.0, 9.84], [5.3, 2.66, 11.47], [2.65, 5.3, 11.56], [0.0, 2.65, 13.23], [3.98, 1.33, 13.48], [1.33, 1.33, 13.48], [1.33, 3.98, 13.48], [3.98, 3.98, 13.48], [2.65, 0.0, 13.74], [0.0, 2.65, 15.39], [2.65, 0.0, 15.49], [0.0, 2.65, 17.15], [3.98, 1.33, 17.4], [1.33, 1.33, 17.4], [1.33, 3.98, 17.4], [3.98, 3.98, 17.4], [2.65, 0.0, 17.66], [0.0, 2.65, 19.32], [2.65, 0.0, 19.41], [0.0, 2.65, 21.07], [3.98, 1.33, 21.32], [1.33, 1.33, 21.32], [1.33, 3.98, 21.32], [3.98, 3.98, 21.32], [2.65, 0.0, 21.58], [0.0, 2.65, 23.24], [2.65, 0.0, 23.33], [0.0, 2.65, 24.99], [3.98, 1.33, 25.25], [1.33, 1.33, 25.25], [1.33, 3.98, 25.25], [3.98, 3.98, 25.25], [2.65, 0.01, 25.35], [5.3, 2.55, 27.23], [2.68, 0.04, 27.24], [0.07, 2.6, 28.98], [4.35, 0.96, 29.34], [1.57, 1.5, 29.3], [1.09, 4.19, 29.19], [3.79, 3.69, 29.1], [2.76, 5.23, 29.08], [2.58, 5.18, 31.03], [4.32, 0.09, 42.89], [1.86, 0.09, 42.88], [3.1, 2.74, 42.23], [0.44, 1.42, 41.19], [0.44, 4.05, 41.21], [3.09, 0.09, 40.34], [1.79, 2.74, 39.4], [4.4, 2.75, 39.4], [0.44, 0.09, 38.47], [3.09, 4.06, 37.54], [3.09, 1.41, 37.55], [0.44, 2.74, 36.62], [4.42, 0.11, 35.69], [1.76, 0.09, 35.69], [3.12, 2.75, 34.83], [0.45, 1.41, 33.81], [0.44, 4.05, 33.83], [3.08, 0.11, 33.05], [2.1, 2.74, 32.25], [4.61, 2.73, 31.92], [0.43, 0.11, 31.0]], "largest_force_eV_per_A": 0.078}, "notes_on_the_results": {"warnings": ["Alone, the slab of WO₃ carries a field, by which its bare levels were moved 0.13 eV.", "WO₃'s bare levels, and so the dipole, are those of its partly filled plane, and may be far from a real surface's. So may the line-up, where the crystals hardly bond.", "The Fermi level has reached r²SCAN's own conduction band, whose carriers hold it back, so the barriers are less sure. The edges are read just behind the relaxed atoms.", "A negative barrier's size isn't reliable, since the edges were corrected after the charge had settled, and the k-mesh misses the band's extremum. It means that there is little or no barrier, and that the other is about the gap."]}, "run_times": ["structure search with the learned potential PET-MAD and D3 (69 atoms): 173 s on 16 vCPUs (Intel Xeon).", "r²SCAN+rVV10 potentials and edges of a bulk crystal in our DFT code (8 atoms): 8 s on 16 vCPUs (Intel Xeon).", "HSE06 band edges of a bulk crystal in our DFT code (8 atoms): 5 s on 16 vCPUs (AMD EPYC).", "r²SCAN+rVV10 relaxation of a slab in our DFT code, 6 runs (21 to 69 atoms): 48 to 1,862 s each on 16 vCPUs (AMD EPYC).", "r²SCAN+rVV10 single point of a slab in our DFT code, 6 runs (21 to 69 atoms): 28 to 1,272 s each on 16 vCPUs (AMD EPYC, Intel Xeon).", "r²SCAN+rVV10 relaxation of a slab in our DFT code (48 atoms): 76 s on 16 vCPUs (AMD EPYC).", "r²SCAN+rVV10 single point of a slab in our DFT code (48 atoms): 33 s on 16 vCPUs (AMD EPYC)."]}